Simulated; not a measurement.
{"reaction": "Hf(N(CH3)2)3Cp + Si2H6 → HfH(N(CH3)2)2Cp + CH3N(CH3)SiH2SiH3", "what": "Exchange of ligands in the gas: N(CH3)2 on Hf changes places with H on the Si of Si2H6.", "abbreviations": {"Cp": "cyclopentadienyl, C5H5"}, "about": "One reaction of two uncharged molecules in the gas. The first is a precursor for atomic layer or chemical vapour deposition, a fragment of one or the product of its earlier exchanges, and the other a co-reactant, etchant, by-product or radical that it may meet. Such reactions run where doses overlap, and are only analogues of those on a surface. The reaction was listed by rule, so the same pair may react faster in another way, and its molecules may never have been made. Each is taken as a monomer, though some, such as BH3 and many of Al's, dimerise. Formulas show which atoms are joined, and no multiple bonds.", "method": {"program": "PySCF 2.15.1, in Gaussian basis sets with density fitting. Elements beyond Kr have scalar-relativistic core potentials, and lighter ones no relativity.", "search": "The learned potential OrbMol-v2 searched each molecule's shapes, conformers and spins. It sought the path from random guesses with the bonds half made, and by drawing the free molecules together, and followed each saddle down on both sides. Isomers of one complex are taken to interconvert freely.", "structures": "The lowest few forms of each molecule and the lowest path's saddles were relaxed in ωB97X-D3(BJ), in def2-TZVP with def2-SVP on C and H. So were that path's intermediates, and the reactants' complex and the deepest one where the potential binds them by over 34 kJ/mol, in one whole spin. That functional also gave the harmonic vibrations (by finite differences), the dipoles, the Mayer bond orders and the Hirshfeld charges, whose free atoms are spherical, spin-restricted Hartree–Fock ones.", "energies": "Single points on those structures in def2-TZVPD, with no counterpoise correction. ωB97M-V is the main method, and each molecule has the spin that is lowest in it. Open shells are unrestricted, and so is a singlet saddle, pair's complex or molecule with a partly filled d shell, where ωB97X-D3(BJ) finds that lower. Those states were tested for stability only in that functional, from which the others start. The d⁰ molecules of Cr, Ru and Os were tested too, unless a doubt says otherwise, but are taken as open shells only where all four functionals prefer that by 8 kJ/mol or more, since exact exchange favours it. Other singlet molecules are restricted and untested. r²SCAN has no exact exchange, and usually puts barriers too low. Spin–orbit coupling is left out, but for the levels of free O, OH and halogen atoms, which are from separate first-order PBE0 runs in our DFT code.", "thermal_terms": "Ideal gases at 1 bar, of rigid rotors with unscaled harmonic vibrations, each in one conformer. The entropy of modes under about 100 cm⁻¹ is damped by Grimme's formula. All the methods share these terms.", "rates": "Transition-state theory from the free reactants over each saddle, with Eckart's tunnelling. That is in series with their meeting, as hard spheres 5 Å across, and with the products' parting, by detailed balance with such a meeting (or for a single product, with its falling apart at kT/h). They're forward rates, in the limit of high pressure, with any complex in a steady state. An error of 10 kJ/mol changes one eightfold at 300 °C. The shared entropies' error can be tenfold too, and isn't in the spread."}, "known_errors": ["Against measurements on small molecules, ωB97M-V missed three of our five marks. Its reaction enthalpies are off by 7 kJ/mol on average (8%) in 27 cases with no transition metal, which passed, and by 20 (24%) in 14 with one, which missed. Its 16 rates of abstraction are off threefold on average, which passed. Its 12 other rates are off twentyfold, and their changes between like cases by 106%, which missed. The worst are its only two of transition metals: Ti(NMe2)4 with NH3 is ten million times too slow, for no known reason, and Fe(CO)4 with H2, which changes spin, 20,000 times too fast. Its 20 activation energies are off by 7 kJ/mol (42%), which missed. In that order CCSD(T), which lacks that Ti case, is off by 6%, 16%, elevenfold, eightfold and 21%. Four more cases have no calculated rate. Nearly all the rates are of silanes and germanes, and none is of Mo, W, Ru, Rh or Ir, nor of an exchange between centres, a silylation, an addition to an oxo or a transfer of O.", "In 47 random cases with a rate, most of them small, a separate search from other random starts gave one over ten times higher in 1 (2%), by 300,000 times, and over ten times lower in 2.", "DFT refines only the potential's lowest saddle for a stage, unless that fails. "], "molecules": {"Hf(N(CH3)2)3Cp": {"spin": "singlet", "reacting_bonds": ["Hf–N 2.05 Å, order 1.04"], "charges_e": ["Hf +0.63"], "dipole_D": 0.23, "symmetry_number": 1}, "Si2H6": {"spin": "singlet", "reacting_bonds": ["Si–H 1.49 Å, order 0.95"], "charges_e": ["Si +0.20"], "dipole_D": 0.0, "symmetry_number": 6}, "HfH(N(CH3)2)2Cp": {"spin": "singlet", "reacting_bonds": ["Hf–H 1.88 Å, order 0.98"], "charges_e": ["Hf +0.54"], "dipole_D": 1.88, "symmetry_number": 1}, "CH3N(CH3)SiH2SiH3": {"spin": "singlet", "reacting_bonds": ["Si–N 1.72 Å, order 1.12"], "charges_e": ["Si +0.26"], "dipole_D": 1.26, "symmetry_number": 1}}, "reaction_enthalpy_at_298_K_kJ_mol": {"ωB97M-V": 43.9, "PW6B95-D3(BJ)": 47.1, "PBE0-D3(BJ)": 46.1, "r²SCAN-D4": 50.2, "range": "6.3 kJ/mol, 13% of their mean size", "signs": "agree"}, "of_which_zero_point_kJ_mol": 1.3, "reaction_entropy_at_298_K_J_mol_K": 24.6, "ωB97M-V_reaction_free_energy_at_1_bar_kJ_mol": {"100 °C": 34.6, "200 °C": 32.0, "300 °C": 29.4, "400 °C": 26.8}, "paths": [{"whole_spin": "singlet", "tries": 248, "path": "The lowest found. A lower one may exist.", "stages": [{"imaginary_mode_cm-1": "103i", "enthalpy_over_the_free_reactants_at_298_K_kJ_mol": {"ωB97M-V": 23.9, "PW6B95-D3(BJ)": 17.0, "PBE0-D3(BJ)": 24.8, "r²SCAN-D4": 31.1, "range": "14.1 kJ/mol, 58% of their mean size", "signs": "agree"}, "of_which_zero_point_kJ_mol": 12.9, "entropy_at_298_K_J_mol_K": -203.0, "parting": ["Hf–N 2.14 Å, order 0.71", "Si–H 1.49 Å, order 0.77"], "forming": ["Hf–H 2.33 Å, order 0.17", "Si–N 2.48 Å, order 0.18"], "other_bonds_between_the_two": ["Hf–Si 3.32 Å, order 0.13"], "charge_on_the_first_reactants_atoms_e": 0.11, "structure_Å": "Hf 0.00 0.00 0.00; C 1.99 -1.43 1.67; H 2.32 -1.06 2.67; H 1.01 -1.92 1.80; H 2.71 -2.21 1.36; N 1.90 -0.35 0.70; C 3.19 0.26 0.47; H 3.14 1.04 -0.30; H 3.93 -0.49 0.12; H 3.61 0.72 1.39; C 0.91 0.26 -2.70; H 1.81 0.01 -2.11; H 0.48 -0.68 -3.08; H 1.25 0.85 -3.57; N -0.05 1.01 -1.89; C -1.24 1.31 -2.66; H -1.76 0.39 -3.00; H -1.95 1.91 -2.08; H -0.99 1.89 -3.57; C -1.61 -2.61 -0.93; H -1.68 -3.54 -0.32; H -1.71 -2.91 -1.99; H -2.48 -1.99 -0.68; N -0.36 -1.91 -0.70; C 0.75 -2.77 -1.10; H 0.67 -3.07 -2.16; H 0.77 -3.70 -0.50; H 1.71 -2.25 -0.96; C -1.90 1.58 0.71; H -2.15 2.45 0.11; C -0.96 1.56 1.77; H -0.35 2.40 2.11; C -0.94 0.25 2.31; H -0.31 -0.10 3.13; C -1.87 -0.54 1.58; H -2.08 -1.59 1.74; C -2.47 0.29 0.60; H -3.22 0.00 -0.13; Si 2.29 3.25 -2.71; H 1.56 3.12 -4.00; H 3.38 2.24 -2.69; H 2.93 4.60 -2.69; Si 0.89 3.08 -0.86; H 1.37 4.23 -0.02; H 1.19 2.00 0.13; H -0.52 3.45 -1.09"}], "lowest_complexes_found": [{"what": "the products' complex", "enthalpy_over_the_free_reactants_at_298_K_kJ_mol": {"ωB97M-V": 2.8, "PW6B95-D3(BJ)": -0.7, "PBE0-D3(BJ)": 3.6, "r²SCAN-D4": 12.3, "range": "13.0 kJ/mol, of values near zero", "signs": "too near zero to tell"}, "entropy_at_298_K_J_mol_K": -208.5, "parting": ["Hf–N 2.31 Å, order 0.40", "Si–H 1.87 Å, order 0.30"], "forming": ["Hf–H 1.98 Å, order 0.58", "Si–N 1.83 Å, order 0.80"], "other_bonds_between_the_two": ["Hf–Si 3.19 Å, order 0.19"], "charge_on_the_first_reactants_atoms_e": 0.19}]}], "rates": {"°C": [100, 200, 300, 400], "log10_rate_constant_cm3_per_molecule_and_s": {"ωB97M-V": [-20.4, -19.5, -18.8, -18.4], "PW6B95-D3(BJ)": [-19.4, -18.7, -18.2, -17.8], "PBE0-D3(BJ)": [-20.5, -19.5, -18.9, -18.4], "r²SCAN-D4": [-21.4, -20.2, -19.5, -18.9], "range": [2.0, 1.5, 1.3, 1.1]}, "ωB97M-V_log10_chance_per_collision": [-10.8, -10.0, -9.4, -9.0], "ωB97M-V_limited_at_300_°C_by": "a saddle", "ωB97M-V_tunnelling_factor_at_the_highest_saddle": [1.0, 1.0, 1.0, 1.0]}, "run_times": ["search over shapes, conformers and spins, with the learned potential OrbMol-v2, 2 runs (30 to 38 atoms): 144 to 230 s each on 16 vCPUs (AMD EPYC).", "ωB97X-D3(BJ) relaxations and vibrations, and single points in four functionals, in PySCF, 2 runs (30 to 38 atoms): 2,460 to 7,710 s each on 16 vCPUs (AMD EPYC).", "search over shapes, conformers and spins, with the learned potential OrbMol-v2, 2 runs (8 to 16 atoms): 16 to 35 s each on 4 vCPUs (AMD EPYC, Intel Xeon).", "ωB97X-D3(BJ) relaxations and vibrations, and single points in four functionals, in PySCF (8 atoms): 60 s on 4 vCPUs (AMD EPYC).", "ωB97X-D3(BJ) relaxations and vibrations, and single points in four functionals, in PySCF (16 atoms): 372 s on 8 vCPUs (AMD EPYC).", "search for a reaction's path, with the learned potential OrbMol-v2 (46 atoms): 7,207 s on 16 vCPUs (AMD EPYC).", "ωB97X-D3(BJ) saddle search and vibrations, and single points in four functionals, in PySCF (46 atoms): 8,911 s on 32 vCPUs (AMD EPYC).", "ωB97X-D3(BJ) relaxation of a complex, its vibrations, and single points in four functionals, in PySCF (46 atoms): 13,775 s on 32 vCPUs (AMD EPYC).", "search for a reaction's path, with the learned potential OrbMol-v2 (46 atoms): 4,465 s on 32 vCPUs (AMD EPYC)."]}